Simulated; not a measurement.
{"reaction": "AlH(CH3)2 + SiH2Cl2 → Al(CH3)2Cl + SiH3Cl", "what": "Exchange of ligands in the gas: H on Al changes places with Cl on the Si of SiH2Cl2.", "about": "One reaction of two uncharged molecules in the gas. The first is a precursor for atomic layer or chemical vapour deposition, a fragment of one or the product of its earlier exchanges, and the other a co-reactant, etchant, by-product or radical that it may meet. Such reactions run where doses overlap, and are only analogues of those on a surface. The reaction was listed by rule, so the same pair may react faster in another way, and its molecules may never have been made. Each is taken as a monomer, though some, such as BH3 and many of Al's, dimerise. Formulas show which atoms are joined, and no multiple bonds.", "method": {"program": "PySCF 2.15.1, in Gaussian basis sets with density fitting. Elements beyond Kr have scalar-relativistic core potentials, and lighter ones no relativity.", "search": "The learned potential OrbMol-v2 searched each molecule's shapes, conformers and spins. It sought the path from random guesses with the bonds half made, and by drawing the free molecules together, and followed each saddle down on both sides. Isomers of one complex are taken to interconvert freely.", "structures": "The lowest few forms of each molecule and the lowest path's saddles were relaxed in ωB97X-D3(BJ), in def2-TZVP with def2-SVP on C and H. So were that path's intermediates, and the reactants' complex and the deepest one where the potential binds them by over 34 kJ/mol, in one whole spin. That functional also gave the harmonic vibrations (by finite differences), the dipoles, the Mayer bond orders and the Hirshfeld charges, whose free atoms are spherical, spin-restricted Hartree–Fock ones.", "energies": "Single points on those structures in def2-TZVPD, with no counterpoise correction. ωB97M-V is the main method, and each molecule has the spin that is lowest in it. Open shells are unrestricted, and so is a singlet saddle, pair's complex or molecule with a partly filled d shell, where ωB97X-D3(BJ) finds that lower. Those states were tested for stability only in that functional, from which the others start. The d⁰ molecules of Cr, Ru and Os were tested too, unless a doubt says otherwise, but are taken as open shells only where all four functionals prefer that by 8 kJ/mol or more, since exact exchange favours it. Other singlet molecules are restricted and untested. r²SCAN has no exact exchange, and usually puts barriers too low. Spin–orbit coupling is left out, but for the levels of free O, OH and halogen atoms, which are from separate first-order PBE0 runs in our DFT code.", "CCSD(T)": "On restricted Hartree–Fock orbitals with a frozen core, in def2-TZVPP, plus MP2's change on going to def2-QZVPP. It isn't extrapolated to a complete basis. Transition metals' outer s and p shells, and the d shells of Ga to Br and In to I, are correlated in these valence bases with no counterpoise correction, which overbinds their saddles and complexes (by up to 26 kJ/mol, or 39%, in a few tests in MP2).", "thermal_terms": "Ideal gases at 1 bar, of rigid rotors with unscaled harmonic vibrations, each in one conformer. The entropy of modes under about 100 cm⁻¹ is damped by Grimme's formula. All the methods share these terms.", "rates": "Transition-state theory from the free reactants over each saddle, with Eckart's tunnelling. That is in series with their meeting, as hard spheres 5 Å across, and with the products' parting, by detailed balance with such a meeting (or for a single product, with its falling apart at kT/h). They're forward rates, in the limit of high pressure, with any complex in a steady state. An error of 10 kJ/mol changes one eightfold at 300 °C. The shared entropies' error can be tenfold too, and isn't in the spread."}, "known_errors": ["Against measurements on small molecules, ωB97M-V missed three of our five marks. Its reaction enthalpies are off by 7 kJ/mol on average (8%) in 27 cases with no transition metal, which passed, and by 20 (24%) in 14 with one, which missed. Its 16 rates of abstraction are off threefold on average, which passed. Its 12 other rates are off twentyfold, and their changes between like cases by 106%, which missed. The worst are its only two of transition metals: Ti(NMe2)4 with NH3 is ten million times too slow, for no known reason, and Fe(CO)4 with H2, which changes spin, 20,000 times too fast. Its 20 activation energies are off by 7 kJ/mol (42%), which missed. In that order CCSD(T), which lacks that Ti case, is off by 6%, 16%, elevenfold, eightfold and 21%. Four more cases have no calculated rate. Nearly all the rates are of silanes and germanes, and none is of Mo, W, Ru, Rh or Ir, nor of an exchange between centres, a silylation, an addition to an oxo or a transfer of O.", "In 47 random cases with a rate, most of them small, a separate search from other random starts gave one over ten times higher in 1 (2%), by 300,000 times, and over ten times lower in 2.", "DFT refines only the potential's lowest saddle for a stage, unless that fails. "], "molecules": {"AlH(CH3)2": {"spin": "singlet", "reacting_bonds": ["Al–H 1.59 Å, order 0.94"], "charges_e": ["Al +0.55"], "dipole_D": 0.75, "symmetry_number": 2}, "SiH2Cl2": {"spin": "singlet", "reacting_bonds": ["Si–Cl 2.04 Å, order 1.18"], "charges_e": ["Si +0.35"], "dipole_D": 1.23, "symmetry_number": 2}, "Al(CH3)2Cl": {"spin": "singlet", "reacting_bonds": ["Al–Cl 2.11 Å, order 1.14"], "charges_e": ["Al +0.58"], "dipole_D": 2.18, "symmetry_number": 2}, "SiH3Cl": {"spin": "singlet", "reacting_bonds": ["Si–H 1.48 Å, order 0.95"], "charges_e": ["Si +0.34"], "dipole_D": 1.34, "symmetry_number": 3}}, "reaction_enthalpy_at_298_K_kJ_mol": {"ωB97M-V": -77.9, "PW6B95-D3(BJ)": -78.7, "PBE0-D3(BJ)": -78.2, "r²SCAN-D4": -80.4, "CCSD(T)": -80.5, "range": "2.6 kJ/mol, 3% of their mean size", "signs": "agree"}, "of_which_zero_point_kJ_mol": 3.2, "reaction_entropy_at_298_K_J_mol_K": -4.0, "ωB97M-V_reaction_free_energy_at_1_bar_kJ_mol": {"100 °C": -76.4, "200 °C": -75.8, "300 °C": -75.3, "400 °C": -74.6}, "paths": [{"whole_spin": "singlet", "tries": 128, "path": "The lowest found. A lower one may exist.", "stages": [{"saddle_between": "the reactants' complex and the products' complex, by descents on the potential, whose saddle is like this one", "imaginary_mode_cm-1": "226i", "enthalpy_over_the_free_reactants_at_298_K_kJ_mol": {"ωB97M-V": -6.7, "PW6B95-D3(BJ)": -16.9, "PBE0-D3(BJ)": -19.7, "r²SCAN-D4": -19.5, "CCSD(T)": -3.9, "range": "15.8 kJ/mol, 118% of their mean size", "signs": "agree"}, "of_which_zero_point_kJ_mol": 9.4, "entropy_at_298_K_J_mol_K": -172.6, "parting": ["Al–H 1.72 Å, order 0.37", "Si–Cl 2.38 Å, order 0.59"], "forming": ["Al–Cl 2.25 Å, order 0.68", "Si–H 1.63 Å, order 0.55"], "other_bonds_between_the_two": ["Al–Si 2.90 Å, order 0.18"], "charge_on_the_first_reactants_atoms_e": 0.04, "structure_Å": "Al 0.00 0.00 0.00; C 1.61 -0.41 1.01; H 2.29 0.45 1.01; H 1.38 -0.65 2.06; H 2.16 -1.26 0.58; C -0.19 0.34 -1.90; H 0.26 -0.47 -2.51; H -1.24 0.43 -2.20; H 0.32 1.28 -2.18; H -1.17 -1.19 0.45; Cl -3.87 0.10 2.50; Si -2.60 -0.72 1.06; H -3.26 -0.52 -0.25; H -2.64 -2.10 1.59; Cl -1.38 1.32 1.19"}], "lowest_complexes_found": [{"what": "the products' complex", "enthalpy_over_the_free_reactants_at_298_K_kJ_mol": {"ωB97M-V": -111.9, "PW6B95-D3(BJ)": -113.5, "PBE0-D3(BJ)": -112.5, "r²SCAN-D4": -112.5, "range": "1.6 kJ/mol, 1% of their mean size", "signs": "agree"}, "entropy_at_298_K_J_mol_K": -153.1, "parting": ["Al–H 3.47 Å, order 0.00", "Si–Cl 3.34 Å, order 0.06"], "forming": ["Al–Cl 2.15 Å, order 1.02", "Si–H 1.47 Å, order 0.95"], "other_bonds_between_the_two": ["Al–Cl 2.55 Å, order 0.32"], "charge_on_the_first_reactants_atoms_e": 0.0}, {"what": "the reactants' complex", "enthalpy_over_the_free_reactants_at_298_K_kJ_mol": {"ωB97M-V": -30.6, "PW6B95-D3(BJ)": -34.4, "PBE0-D3(BJ)": -36.4, "r²SCAN-D4": -33.2, "range": "5.8 kJ/mol, 17% of their mean size", "signs": "agree"}, "entropy_at_298_K_J_mol_K": -157.1, "parting": ["Al–H 1.62 Å, order 0.77", "Si–Cl 2.10 Å, order 0.95"], "forming": ["Al–Cl 2.50 Å, order 0.34", "Si–H 2.33 Å, order 0.16"], "charge_on_the_first_reactants_atoms_e": -0.13}]}], "rates": {"°C": [100, 200, 300, 400], "log10_rate_constant_cm3_per_molecule_and_s": {"ωB97M-V": [-14.5, -14.5, -14.5, -14.5], "PW6B95-D3(BJ)": [-13.1, -13.4, -13.6, -13.7], "PBE0-D3(BJ)": [-12.7, -13.1, -13.3, -13.5], "r²SCAN-D4": [-12.7, -13.1, -13.4, -13.5], "CCSD(T)": [-14.9, -14.8, -14.8, -14.7], "range": [2.2, 1.7, 1.5, 1.2]}, "ωB97M-V_log10_chance_per_collision": [-5.1, -5.2, -5.2, -5.2], "ωB97M-V_limited_at_300_°C_by": "a saddle", "ωB97M-V_tunnelling_factor_at_the_highest_saddle": [1.0, 1.0, 1.0, 1.0]}, "doubts": ["Some of these results are doubtful; see the notes after them."], "notes_on_the_results": {"doubts": ["Its highest saddle lies below the free reactants in electronic energy, where transition-state theory overstates the rate. No barrier was sought on the way into the complex before it."]}, "run_times": ["search over shapes, conformers and spins, with the learned potential OrbMol-v2, 4 runs (5 to 10 atoms): 12 to 28 s each on 4 vCPUs (AMD EPYC, Intel Xeon).", "ωB97X-D3(BJ) relaxations and vibrations, and single points in four functionals, in PySCF, 4 runs (5 to 10 atoms): 37 to 141 s each on 4 vCPUs (AMD EPYC).", "search for a reaction's path, with the learned potential OrbMol-v2, 2 runs (15 atoms): 305 to 372 s each on 16 vCPUs (AMD EPYC).", "ωB97X-D3(BJ) saddle search and vibrations, and single points in four functionals, in PySCF (15 atoms): 514 s on 8 vCPUs (AMD EPYC).", "ωB97X-D3(BJ) relaxation of a complex, its vibrations, and single points in four functionals, in PySCF, 2 runs (15 atoms): 611 to 666 s each on 8 vCPUs (AMD EPYC).", "CCSD(T) in a triple-zeta basis, and MP2 in that and a quadruple-zeta one, in PySCF (15 atoms): 1,110 s on 16 vCPUs (AMD EPYC).", "CCSD(T) in a triple-zeta basis, and MP2 in that and a quadruple-zeta one, in PySCF, 3 runs (5 to 10 atoms): 24 to 158 s each on 4 vCPUs (AMD EPYC).", "CCSD(T) in a triple-zeta basis, and MP2 in that and a quadruple-zeta one, in PySCF (10 atoms): 167 s on 8 vCPUs (AMD EPYC)."]}